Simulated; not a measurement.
{"property": "cleavage with guests", "host": "Ru", "host_structure": "hcp", "plane": "(0 0 0 1)", "guest": "As on Ru sites", "coverage": "3.95 per nm², which is 1 in 4 of the plane's own cells", "series": ["The cleavage of hcp Ru on (0 0 0 1), with guests on Ru sites, 1 in 4 cells", "The cleavage of hcp Ru on (0 0 0 1), with As on Ru sites"], "definition": "The guests lie in an ordered sheet at the cut. The work of separation is the energy to part the crystal at a cut, per unit area, and so is the sum of the two new faces' energies. The rigid one moves the two sides apart with no atom relaxed, and the traction is its slope with the opening. The relaxed work's change for each guest is the guest's energy on the new face less that in the crystal, which is the segregation energy in Rice and Wang's theory of embrittlement. A negative one weakens the crystal. The number of guests is fixed, as in a fast fracture, and every cell is neutral. The relaxed work takes them from their lowest form in the crystal to their lowest on a face, and the rigid one parts the crystal as it has relaxed around them. The rigid values are those of one cut. The cut one layer further along, or one that leaves the guests on the other half, can be weaker. Other defects of the same atoms in the crystal, such as an interstitial guest beside a vacancy, weren't searched, and may be lower. The z axis is the plane's normal, so a slab's upper face is (0 0 0 1).", "method": "r²SCAN in VASP 6.6.1 (a patched build), on 32 sites that are 17.0 Å thick, in a cell of 5.41 × 5.41 Å at 60°, with about 12.5 Å of vacuum once they're apart. The learned potential PET-MAD ranked the plane's cuts, of which r²SCAN's lowest was taken, and searched the clean faces for a reconstruction in this cell. It then relaxed the guest from the faces' outermost Ru sites, and from each sort of Ru site in the crystal, in 22 relaxations. r²SCAN relaxed the lowest forms, and every value and structure here is DFT's. In the crystal the plane's lattice and the cell's lean were held, and its height relaxed on the coarser mesh, so the traction at no opening isn't quite zero. The guest was given no moment of its own in its relaxations. In the guest's relaxations, the host's own atoms were given moments only on a face whose clean form has some. Proposed forms in which a layer peels off, or a whole dense plane of a clean face slides onto other sites, were left out, since in a metastable crystal they begin another phase. The slab's middle, with 8 of its atoms, was held as in the crystal. The rest was relaxed on 25 k-points, and the energy is on 75 k-points, with Methfessel–Paxton smearing of 0.16 eV and, where its faces differ, a dipole correction. A relaxation had that only if the slab has a gap and its two vacuum levels differ by over 1 eV. The closed cell has the same points in the plane, and its cut was opened by lengthening its third vector, with fewer points along that as it opens, which can move the curve's tail by up to 3% of the work. All values are from plane waves to 600 eV and the PAW datasets Ru_sv_GW and As_d. Stresses were corrected for the basis's Pulay stress. Moments, parallel on each face, were tried on any d elements among the atoms that lose bonds. A magnetic state is given if it's over 4 meV lower, so where moments are just setting in, a traction can be too high by a few per cent of the peak. PBEsol, RPBE and r²SCAN+rVV10 repeated the key energies, and the traction at r²SCAN's peak, as single points on its structures, strained to their own lattices, but for r²SCAN+rVV10, which is on r²SCAN's. The other functionals had the starting moments of r²SCAN's magnetic states, and tried no others. Bader's charges are from critic2. Neighbours are listed out to 3.22 Å, or to 1.22 times the nearest one's distance if that is more, and gaps are those on the k-mesh. There is no spin–orbit coupling, zero-point motion or temperature.", "known_errors": "On the cases calculated so far, the main method missed its check against published measurements, most of them taken from abstracts or at second hand: against solutes' measured enthalpies of segregation to elements' surfaces, the sign was right in 63 of 69. The size was off by 85% (0.33 eV) at the median of 30, and typically 1.7 times the measured one, and the order was right in 87% of the pairs whose measurements differ by over 30%. In a few tests, a finer k-mesh, a thicker slab or single points in a second code, our DFT code, moved a guest's change in the relaxed work by about 0.01 eV, or under 1% of its cell's work. A harder search of 9 random cases moved none by over 0.01 eV. Those forms are included, but a face, or a guest on a site, may have a lower one too. The changes in the rigid work and the traction depend far more on the guest's form, and on how it lies to the cut: with N in AlN, two equally low forms give the first as 0.0 and −1.0 eV. ", "doubts": ["Some of these results are doubtful; see the notes after them."], "change_in_the_relaxed_work_eV_per_guest": {"r2SCAN": -2.03, "PBEsol": -1.98, "RPBE": -1.89, "r2SCAN+rVV10": -2.03}, "agreement_on_that_change": "The methods agree on the sign. They span 0.14 eV, or 7% of their mean size.", "change_in_the_relaxed_work_percent": {"r2SCAN": -22.4, "PBEsol": -20.7, "RPBE": -24.0, "r2SCAN+rVV10": -19.7}, "change_in_the_rigid_work_eV_per_guest": {"r2SCAN": -2.13, "PBEsol": -2.01, "RPBE": -1.91, "r2SCAN+rVV10": -2.16}, "change_in_the_peak_traction_percent": {"r2SCAN": -19.8, "PBEsol": -19.0, "RPBE": -20.7, "r2SCAN+rVV10": -18.7}, "agreement_on_the_traction's_change": "The methods agree on the sign. They span 2 percentage points, or 10% of their mean size.", "relaxed_work_of_separation_J_per_m2": {"with_guests": {"r2SCAN": 4.45, "PBEsol": 4.86, "RPBE": 3.7, "r2SCAN+rVV10": 5.24}, "clean": {"r2SCAN": 5.74, "PBEsol": 6.12, "RPBE": 4.87, "r2SCAN+rVV10": 6.53}}, "peak_traction_GPa": {"with_guests": {"r2SCAN": 31.8, "PBEsol": 34.1, "RPBE": 27.7, "r2SCAN+rVV10": 34.1}, "clean": {"r2SCAN": 39.6, "PBEsol": 42.1, "RPBE": 34.9, "r2SCAN+rVV10": 42.0}}, "cut": {"bonds_broken_in_the_cell": "12 Ru–Ru of 2.64 Å", "outermost_atoms": "4 Ru on both faces", "gap_between_its_atomic_planes_ang": 2.13}, "perfect_crystal_r2SCAN": {"space_group": "P6_3/mmc (194)", "conventional_cell_to_which_the_indices_refer": {"a_ang": 2.704, "c_ang": 4.26, "gamma": 120.0}, "atoms": [{"element": "Ru", "neighbours_ang": "6 Ru at 2.641, 6 Ru at 2.704", "bader_charge_e": 0.0}]}, "guest_in_the_crystal_r2SCAN": {"distance_from_the_cut's_middle_ang": 1.08, "neighbours_ang": "6 Ru at 2.664, 6 Ru at 2.704", "bader_charge_e": -0.02, "expansion_along_the_normal_on_the_coarser_mesh_ang": -0.02, "that_on_the_finer_mesh_estimated_from_its_remaining_stress_ang": 0.03, "starts_on_the_coarser_mesh": [{"start": "one of the search's", "ended": "as the one given"}], "structure": {"cell_ang": [[5.408, 0.0, 0.0], [2.704, 4.684, 0.0], [0.0, 0.0, 17.019]], "atoms_ang": ["Ru -1.352 -0.782 1.093", "Ru -1.352 0.781 3.190", "Ru -1.352 -0.778 5.324", "Ru -1.352 0.781 7.446", "Ru -1.352 -0.778 9.567", "Ru -1.352 0.781 11.701", "Ru -1.352 -0.782 13.798", "Ru 0.002 1.562 1.093", "Ru -0.007 3.126 3.204", "Ru -0.002 1.560 5.324", "Ru -0.002 3.123 7.446", "Ru -0.002 1.560 9.567", "Ru -0.007 3.126 11.688", "Ru 0.002 1.562 13.798", "Ru -0.024 3.136 15.955", "Ru 1.352 -0.781 1.078", "Ru 1.352 0.773 3.204", "Ru 1.352 -0.781 5.312", "Ru 1.352 0.779 7.446", "Ru 1.352 -0.781 9.579", "Ru 1.352 0.773 11.688", "Ru 1.352 -0.781 13.813", "Ru 1.352 0.753 15.955", "Ru 2.703 1.562 1.093", "Ru 2.711 3.126 3.204", "Ru 2.706 1.560 5.324", "Ru 2.706 3.123 7.446", "Ru 2.706 1.560 9.567", "Ru 2.711 3.126 11.688", "Ru 2.703 1.562 13.798", "Ru 2.728 3.136 15.955", "As -1.352 0.781 15.955"]}}, "guest_on_a_face_r2SCAN": {"face": "upper", "height_over_the_host's_outermost_atom_ang": 0.13, "neighbours_ang": "3 Ru at 2.556, 3 Ru at 2.699, 3 Ru at 2.859", "bader_charge_e": -0.12, "work_function_eV": {"upper_face": 4.54, "lower_face": 4.99}, "starts_on_the_coarser_mesh": [{"start": "one of the search's", "ended": "as the one given"}], "structure": {"cell_ang": [[5.408, 0.0, 0.0], [2.704, 4.684, 0.0], [0.0, 0.0, 27.4]], "atoms_ang": ["Ru -1.351 -0.785 6.335", "Ru -1.352 0.780 8.385", "Ru -1.351 -0.783 10.514", "Ru -1.352 0.780 12.641", "Ru -1.352 -0.781 14.771", "Ru -1.352 0.780 16.886", "Ru -1.381 -0.769 19.008", "Ru 0.003 1.564 6.335", "Ru 0.000 3.122 8.374", "Ru 0.002 1.563 10.514", "Ru 0.000 3.122 12.641", "Ru 0.000 1.561 14.771", "Ru -0.011 3.118 16.888", "Ru 0.004 1.529 19.008", "Ru -0.069 2.987 21.089", "Ru 1.352 -0.781 6.339", "Ru 1.353 0.780 8.374", "Ru 1.352 -0.781 10.516", "Ru 1.352 0.780 12.641", "Ru 1.352 -0.781 14.771", "Ru 1.362 0.773 16.888", "Ru 1.352 -0.781 19.019", "Ru 1.504 0.788 21.089", "Ru 2.701 1.562 6.335", "Ru 2.705 3.123 8.374", "Ru 2.702 1.561 10.514", "Ru 2.704 3.122 12.641", "Ru 2.704 1.561 14.771", "Ru 2.706 3.134 16.888", "Ru 2.730 1.580 19.008", "Ru 2.622 3.249 21.089", "As -1.352 0.780 21.219"]}}, "clean_slab_r2SCAN": {"work_function_eV": 4.99, "largest_move_from_the_crystal's_sites_ang": 0.09}, "rigid_opening_with_guests_r2SCAN": {"columns": ["opening_ang", "energy_J_per_m2", "traction_GPa", "largest_moment_muB"], "rows": ["0 | 0.0 | -0.8 | –", "0.25 | 0.402 | 27.1 | –", "0.45 | 1.002 | 31.8 | –", "0.65 | 1.622 | 30.1 | 0.4", "0.9 | 2.321 | 25.9 | 0.52", "1.4 | 3.359 | 16.1 | 0.6", "2.2 | 4.171 | 5.85 | 0.63", "apart | 4.569 | – | 0.62"]}, "rigid_opening_clean_r2SCAN": {"columns": ["opening_ang", "energy_J_per_m2", "traction_GPa"], "rows": ["0 | 0.0 | 0.15", "0.25 | 0.514 | 33.9", "0.45 | 1.261 | 39.5", "0.5 | 1.456 | 39.6", "0.65 | 2.04 | 38.6", "0.9 | 2.95 | 34.0", "1.4 | 4.334 | 21.6", "2.2 | 5.421 | 7.57", "apart | 5.916 | –"]}, "notes_on_the_results": {"doubts": ["From either of two starts, a single point for PBEsol's value kept under half the moments of the state that it repeats, so it may be another magnetic state's.", "From either of two starts, a single point for RPBE's value kept under half the moments of the state that it repeats, so it may be another magnetic state's.", "r²SCAN gave the host's atoms at the faces moments of up to 0.62 μB, though the crystal isn't a magnet. It tends to overstate metals' magnetism."]}, "run_times": ["r²SCAN relaxation of the crystal, in VASP (2 atoms): 491 s on 16 vCPUs (AMD EPYC).", "a search of cuts and their faces on the learned potential PET-MAD (8 atoms): 147 s on 16 vCPUs (AMD EPYC).", "r²SCAN relaxation of a slab, in VASP (8 atoms): 353 s on 16 vCPUs (AMD EPYC).", "r²SCAN trial of moments, in VASP (8 atoms): 485 s on 16 vCPUs (AMD EPYC).", "r²SCAN relaxation of a slab, from a shake, in VASP (8 atoms): 817 s on 16 vCPUs (AMD EPYC).", "a search of faces in a wider cell on the learned potential PET-MAD (32 atoms): 318 s on 16 vCPUs (AMD EPYC).", "r²SCAN relaxation of a slab, in VASP, 2 runs (32 atoms): 569 to 2,441 s each on 32 vCPUs (AMD EPYC).", "r²SCAN trial of moments, in VASP (32 atoms): 3,075 s on 32 vCPUs (AMD EPYC).", "r²SCAN relaxation of a slab, from a shake, in VASP (32 atoms): 7,187 s on 32 vCPUs (AMD EPYC).", "a search of a guest's sites on the learned potential PET-MAD (32 atoms): 114 s on 16 vCPUs (AMD EPYC).", "r²SCAN single point of the closed cell, in VASP, 3 runs (32 atoms): 388 to 937 s each on 32 vCPUs (AMD EPYC, Intel Xeon).", "r²SCAN single point of a slab, in VASP, 4 runs (32 atoms): 1,122 to 4,441 s each on 32 vCPUs (AMD EPYC, Intel Xeon).", "r²SCAN single point of a partly opened cut, in VASP, 13 runs (32 atoms): 675 to 4,107 s each on 32 vCPUs (AMD EPYC, Intel Xeon).", "PBEsol relaxation of the crystal, in VASP (2 atoms): 73 s on 16 vCPUs (AMD EPYC).", "PBEsol single point of the closed cell, in VASP, 2 runs (32 atoms): 603 to 799 s each on 32 vCPUs (AMD EPYC).", "PBEsol single point of a slab, in VASP, 5 runs (32 atoms): 513 to 5,004 s each on 32 vCPUs (AMD EPYC, Intel Xeon).", "PBEsol single point of a partly opened cut, in VASP, 2 runs (32 atoms): 635 to 857 s each on 32 vCPUs (AMD EPYC).", "RPBE relaxation of the crystal, in VASP (2 atoms): 80 s on 16 vCPUs (AMD EPYC).", "RPBE single point of the closed cell, in VASP, 2 runs (32 atoms): 591 to 635 s each on 32 vCPUs (AMD EPYC).", "RPBE single point of a slab, in VASP, 5 runs (32 atoms): 513 to 2,831 s each on 32 vCPUs (AMD EPYC).", "RPBE single point of a partly opened cut, in VASP, 2 runs (32 atoms): 685 to 788 s each on 32 vCPUs (AMD EPYC).", "r²SCAN+rVV10 single point of the closed cell, in VASP, 2 runs (32 atoms): 766 to 1,007 s each on 32 vCPUs (AMD EPYC, Intel Xeon).", "r²SCAN+rVV10 single point of a slab, in VASP, 4 runs (32 atoms): 769 to 3,029 s each on 32 vCPUs (AMD EPYC).", "r²SCAN+rVV10 single point of a partly opened cut, in VASP, 2 runs (32 atoms): 1,291 to 1,356 s each on 32 vCPUs (AMD EPYC, Intel Xeon).", "r²SCAN relaxation of the crystal with its guest, in VASP (32 atoms): 1,708 s on 32 vCPUs (AMD EPYC)."]}